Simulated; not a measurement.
{"formula": "AgPoF6", "space_group": "Fm-3m", "property": "orbital make-up of the electronic states", "method": {"name": "r²SCAN, with Löwdin's projections of the states", "program": "our DFT code", "known_error": "In our tests on 61 crystals, our DFT code and VASP agreed within 0.05 eV on a centre and 1 point on a share nine times in ten, but another choice of orbitals often changes a share by 10 to 60% of itself, and typically moves a centre by 0.1 eV, or by 0.3 for an early metal's d and 0.7 for a metal's p."}, "notes": ["Our DFT code projects the states on free atoms' orbitals, made orthogonal by Löwdin's method, and our own script averages over energy, so counts and shares are approximate.", "A shell's centre is the mean energy of the middle 80% of its filled states, over all its element's atoms, and its marks are the means around their 10% and 90% points. Its count includes its share of the bonds, so a formally empty shell has one too.", "What a shell has below the lowest energy that is counted, as in the 2s bands of N, O and F, is left out, so its count can be short.", "Energies are from the Fermi level, and states are counted down to −12 eV. A shell may have gaps between its marks, so its centre is a mean and needn't be a level. Weight in a distant band can pull a mark far out, and the centre too.", "Densities of states are of both spins, and are converged to about 5%, except beside narrow peaks and in dips. Those at the Fermi level are averaged over about 0.1 eV, so beside a steep edge they take in its tail.", "The rest of the states lies in shells that aren't named, such as most elements' outer s, or in no orbital, as between the atoms. Most metals' empty p shells aren't projected on, so their neighbours' counts and shares take in part of that weight.", "These states are calculated without spin–orbit coupling, which would split Po 6p.", "The remaining notes are on the crystal's structure and ground state.", "Nearly all the compounds of Po from which the hull is built are copies of like elements' compounds, so a missing competing phase is likelier than usual."], "caution": "The crystal's structure or ground state is in some doubt; see the notes after the results.", "structure": {"cell": {"a": 8.678}, "sites": [["Ag", "4a", 0, 0, 0], ["Po", "4b", 0.5, 0.5, 0.5], ["F", "24e", 0.2579, 0, 0]], "relaxed_in": "r²SCAN", "starting_structure": "a guess, made by putting other elements into another crystal's structure, with its cell estimated from like compounds, by learned potentials and a fit to DFT's volumes"}, "values": {"filled_shells": {"Ag 4d": {"electrons_per_atom": 9.5, "centre_eV": -1.81, "lower_mark_eV": -4.4, "upper_mark_eV": -0.5}, "Po 6p": {"electrons_per_atom": 1.2, "centre_eV": -6.0, "lower_mark_eV": -6.5, "upper_mark_eV": -2.7}, "F 2p": {"electrons_per_atom": 5.5, "centre_eV": -3.77, "lower_mark_eV": -5.9, "upper_mark_eV": -2.5}}, "states_at_the_fermi_level_per_eV_per_atom": 0.17, "mean_states_per_eV_per_atom_in_ranges_from_the_fermi_level": {"−1.5 to 0 eV": 0.31, "−0.3 to 0 eV": 0.18, "0 to 0.3 eV": 0.19, "0 to 1.5 eV": 0.083}, "shares_at_the_fermi_level_percent": {"Ag 4d": 45, "F 2p": 41, "Po 6p": 2, "the rest": 12}, "states_at_the_fermi_level_per_eV_per_atom_of_its_element": {"Ag 4d": 0.63, "Po 6p": 0.025, "F 2p": 0.094}}, "ground_state": {"method": "r²SCAN", "program": "our DFT code", "energy_above_hull_meV_per_atom": 60, "magnetic_order": "none"}, "notes_on_the_results": {"notes": ["Within 1.5 eV of the Fermi level the density of states, per eV and atom and averaged over about 0.1 eV, is highest (2.50) at the lower end of that range. Within 1.5 eV of the Fermi level it is lowest (0.000) at the upper end of that range.", "The remaining notes are on the crystal's structure and ground state.", "The crystal's relaxation moved far from the starting structure.", "The crystal's relaxation began in space group P-1 with 8 atoms in the primitive cell, and ended within 0.03 Å of the higher symmetry of space group Fm-3m.", "In our runs, under 1% of the halogen-rich crystals that began from a measured structure were metals without moments. So the real crystal may distort, split its valences or take moments, and have a gap, though HSE06 seldom opened one in such a metal's own structure."]}, "run_times": {"this_property": ["Our DFT code, r²SCAN single point with density of states (8 atoms, 7×7×7 k-mesh, 13×13×13 k-mesh for the density of states): 98 s on 16 vCPUs (Intel Xeon)."]}}